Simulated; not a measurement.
{"formula": "AgCoSe4", "space_group": "P2/m", "property": "Bader charges", "method": {"name": "r²SCAN, with Bader's analysis of the density", "program": "our DFT code", "known_error": "In our tests on over 100 crystals, our DFT code's and VASP's mean charges of an element differed by 0.01 e in the median, and by about 0.3 e at most, in perchlorates, where our DFT code's match a calculation with all the electrons."}, "notes": ["Sites are numbered by element in the order of the structure's list, and are given only where an element's atoms differ by 0.05 e or more.", "A Bader charge is not an oxidation state: in a salt it's usually smaller, and in an alloy it also counts how the atoms share the space.", "Our own script averages the atoms' charges, and gives any maximum of the density on a bond between two like atoms of a non-metal or metalloid to those atoms.", "Electrons between the atoms, as in an electride, count as an atom's unless the density has a maximum there.", "The remaining notes are on the crystal's structure and ground state.", "r²SCAN puts Cu's and Ag's filled d levels too high, so such a compound's gap is typically 0.6 to 1.1 eV too narrow, and can close."], "values": {"mean_charges_e": {"Ag": 0.4, "Co": 0.58, "Se": -0.24}, "charges_of_unlike_sites_e": {"Se1": -0.31, "Se2": -0.18}, "mean_basin_volumes_Å3": {"Co": 10.6, "Ag": 18.9, "Se": 23.7}}, "structure": {"cell": {"a": 4.816, "b": 3.645, "c": 7.087, "beta": 93.54}, "sites": [["Co", "1a", 0, 0, 0], ["Ag", "1f", 0, 0.5, 0.5], ["Se", "2m", 0.2187, 0, 0.3086], ["Se", "2n", 0.2844, 0.5, 0.8996]], "relaxed_in": "r²SCAN", "starting_structure": "a guess, made by putting other elements into a known structure and scaling its cell"}, "ground_state": {"method": "r²SCAN", "program": "our DFT code", "energy_above_hull_meV_per_atom": 49, "magnetic_order": "none"}, "run_times": {"this_property": ["Our DFT code, r²SCAN single point with Bader charges (6 atoms, 720 k-points): 31 s on 4 vCPUs (AMD EPYC)."]}}